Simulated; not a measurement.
{"formula": "YMg4Ni2", "space_group": "P4_2/mnm", "property": "orbital make-up of the electronic states", "method": {"name": "r²SCAN, with Löwdin's projections of the states", "program": "our DFT code", "known_error": "In our tests on 61 crystals, our DFT code and VASP agreed within 0.05 eV on a centre and 1 point on a share nine times in ten, but another choice of orbitals often changes a share by 10 to 60% of itself, and typically moves a centre by 0.1 eV, or by 0.3 for an early metal's d and 0.7 for a metal's p."}, "notes": ["Our DFT code projects the states on free atoms' orbitals, made orthogonal by Löwdin's method, and our own script averages over energy, so counts and shares are approximate.", "A shell's centre is the mean energy of the middle 80% of its filled states, over all its element's atoms, and its marks are the means around their 10% and 90% points. Its count includes its share of the bonds, so a formally empty shell has one too.", "Energies are from the Fermi level, and states are counted down to −12 eV, or −17 for Y 4d. A shell may have gaps between its marks, so its centre is a mean and needn't be a level. Weight in a distant band can pull a mark far out, and the centre too.", "Densities of states are of both spins, and are converged to about 5%, except beside narrow peaks and in dips. Those at the Fermi level are averaged over about 0.1 eV, so beside a steep edge they take in its tail.", "The d shell of Y is wide enough to take in part of the neighbours' states, so its weight in the filled states and at the Fermi level can be too high."], "caution": "Some of these results are doubtful; see the notes after them.", "structure": {"cell": {"a": 7.82, "c": 4.376}, "sites": [["Y", "2a", 0, 0, 0], ["Mg", "8i", 0.1696, 0.5805, 0], ["Ni", "4f", 0.2546, 0.2546, 0]], "relaxed_in": "r²SCAN", "starting_structure": "a guess, made by putting other elements into a known structure and scaling its cell"}, "values": {"filled_shells": {"Y 4d": {"electrons_per_atom": 2.4, "centre_eV": -1.84, "lower_mark_eV": -3.8, "upper_mark_eV": -0.2}, "Ni 3d": {"electrons_per_atom": 9.1, "centre_eV": -1.53, "lower_mark_eV": -2.1, "upper_mark_eV": -1.0}}, "states_at_the_fermi_level_per_eV_per_atom": 0.56, "mean_states_per_eV_per_atom_in_ranges_from_the_fermi_level": {"−1.5 to 0 eV": 1.24, "−0.3 to 0 eV": 0.58, "0 to 0.3 eV": 0.56, "0 to 1.5 eV": 0.52}, "shares_at_the_fermi_level_percent": {"Y 4d": 29, "Ni 3d": 23, "the rest": 48}, "states_at_the_fermi_level_per_eV_per_atom_of_its_element": {"Y 4d": 1.14, "Ni 3d": 0.44}}, "ground_state": {"method": "r²SCAN", "program": "our DFT code", "energy_above_hull_meV_per_atom": 90, "magnetic_order": "none"}, "notes_on_the_results": {"notes": ["Within 1.5 eV of the Fermi level the density of states, per eV and atom and averaged over about 0.1 eV, is highest (4.49) at −1.40 eV. It stays above half of that from −1.73 to −1.23 eV, which reaches beyond those 1.5 eV. Within 1.5 eV of the Fermi level it is lowest (0.39) at +1.25 eV.", "The rest of the states lies in shells that aren't named, such as most elements' outer s, or in no orbital, as between the atoms. At the Fermi level it is so large that the named shells are a poor description. Most metals' empty p shells aren't projected on, so their neighbours' counts and shares take in part of that weight."]}, "run_times": {"this_property": ["Our DFT code, r²SCAN single point with density of states (14 atoms, 200 k-points, 1,215-point k-mesh for the density of states): 26 s on 16 vCPUs (AMD EPYC)."]}}